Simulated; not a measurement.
{"formula": "Cs2RaNb2O7", "space_group": "C2/m", "property": "effective masses", "method": {"name": "r²SCAN without spin–orbit coupling or phonons, as the bare bands' conductivity masses, averaged over each edge's carriers at 300 K", "program": "The DFT code and BoltzTraP2 26.3.1"}, "notes": ["A carrier's mass is the harmonic mean over directions.", "The distance to the next band is the least at one k-point, among the states within 0.1 eV of the edge.", "Spin–orbit coupling on its heavy atoms can change the masses markedly.", "Values are capped at 50 mₑ. A heavier mass is only rough, and the interpolation's noise can make it far too light.", "Coordinates of k are in the reciprocal axes of the conventional cell.", "The remaining notes are on the crystal's structure and ground state.", "Nearly all the compounds of Ra from which the hull is built are copies of like elements' compounds, so a missing competing phase is likelier than usual.", "The gap in r²SCAN is typically 20 to 30% too narrow, by our tests."], "caution": "Some of these results are doubtful; see the notes after them.", "structure": {"cell": {"a": 5.858, "b": 5.838, "c": 12.284, "beta": 103.51}, "sites": [["Cs", "4i", 0.1933, 0, 0.3816], ["Ra", "2a", 0, 0, 0], ["Nb", "4i", 0.3872, 0, 0.8186], ["O", "2b", 0, 0.5, 0], ["O", "4i", 0.3417, 0, 0.6661], ["O", "8j", 0.1746, 0.2461, 0.8295]], "relaxed_in": "r²SCAN", "starting_structure": "a guess, made by putting other elements into another crystal's structure, with its cell estimated from like compounds, by learned potentials and a fit to DFT's volumes"}, "values": {"electron_mass_mₑ": 1.0, "electron_masses_by_direction_mₑ": {"along a": 0.55, "along b": 0.94, "normal to the ab plane": "over 50"}, "electron_density_of_states_mass_mₑ": 2.0, "effective_density_of_conduction_states_at_300_K_per_cm3": 7.1e+19, "conduction_bottom_at": "Γ", "distance_to_the_next_conduction_band_eV": 0.05, "hole_mass_mₑ": 3.7, "hole_masses_by_direction_mₑ": {"along a": 2.4, "along b": 2.5, "normal to the ab plane": "over 50"}, "hole_density_of_states_mass_mₑ": 6.1, "effective_density_of_valence_states_at_300_K_per_cm3": 3.8e+20, "valence_top_at": "zone-boundary point k = (0, 1, 0)", "distance_to_the_next_valence_band_eV": 0.0}, "ground_state": {"method": "r²SCAN", "program": "dft", "energy_above_hull_meV_per_atom": 6, "magnetic_order": "none"}, "notes_on_the_results": {"notes": ["Electrons, whose edge lies at Γ: 0.55 mₑ along a, 0.94 along b and 20000 normal to the ab plane, with a harmonic mean of 1.04. Their density-of-states mass, with all bands and valleys, is 1.99 mₑ. At the edge's own wavevector, the next band lies 0.06 eV higher. Among the states within 0.1 eV of the edge, that vertical distance falls to about 0.05 eV.", "Holes, whose edge lies at the zone-boundary point k = (0, 1, 0): 2.36 mₑ along a, 2.54 along b and over 970 normal to the ab plane, with a harmonic mean of 3.66. Their density-of-states mass, with all bands and valleys, is 6.10 mₑ. At the edge's own wavevector, the next band lies 0.01 eV lower. Among the states within 0.1 eV of the edge, that vertical distance falls to zero."], "on_the_method": {"known_error": "We have no test on bands as narrow as its holes', whose masses depend strongly on the functional, and whose real carriers often hop as small polarons, while in our tests the electrons' masses of 12 semiconductors were 8% off HSE06's."}}, "run_times": {"this_property": ["r²SCAN single point with band energies, 5 runs (12 atoms, 48 k-points): from 14 s (bands at 86 k-points) to 42 s (bands at 320 k-points) on 16 vCPUs (Intel Xeon), summing to 2.1 min.", "r²SCAN single point with band energies (12 atoms, 48 k-points, bands at 1 k-point): 17 s on 4 vCPUs (Intel Xeon).", "BoltzTraP2, band interpolation and Boltzmann transport (12 atoms, 10 bands, 600 irreducible k-points): 11 s on 4 vCPUs (AMD EPYC).", "Together these used 35 vCPU-minutes."]}}